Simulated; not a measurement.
{"material": "P6₃/mmc La(0001) on P-4m2 AlGaAs₂(100) [zincblende (110)]", "family": "metals on semiconductors and insulators", "design": {"substrate": "AlGaAs2", "film": "La", "fit": 1}, "method": "One abrupt interface between two stoichiometric slabs in vacuum, at 0 K, with the film strained to the substrate. Indices are on the axes of each space group's standard setting. Each crystal was relaxed beforehand in r²SCAN+rVV10 in VASP. The learned potential PET-MAD ranked its faces and endings, and with D3 chose the arrangement, and but for magnetic metals and some other magnets set the film's thinning and inner displacements and each slab's far face, which DFT holds as they are. r²SCAN+rVV10 in our DFT code (PAW, 480 eV, dipole correction) relaxed up to 6 Å on each side of the interface, and the same atoms of each slab alone, for up to three pairs of endings. The values are those of the pair with the highest work of separation less the cost of its two cuts, which is the potential's less what the bare slabs gain in DFT. Band edges are those of the unstrained bulk crystals in HSE06, plus any spin–orbit shift from r²SCAN in VASP, lined up by the atoms' potentials in each slab's middle, and followed to the interface along any field there.", "check_against_measurements": {"summary": "The barriers were compared with published measurements on 249 pairs, whatever face was measured and with a pair's two barriers related by its measured gap, and were 0.45 eV off for electrons and 0.53 for holes (root mean square), with the largest misses on wide gaps. Their differences between two substrates under one metal beat predicting none, though for electrons only narrowly without the gaps of over 5 eV, but those between two metals on one substrate didn't: they were 0.44 eV off against 0.38, though 70% of those measured at 0.2 eV or more had the right sign. The works were compared with those of 62 pairs, mostly from liquid drops on ceramics or glass and then raised by 28% (the median by which the solid metals' calculated surface energies exceed their liquids' measured surface tensions), and were 0.76 J/m² too high on average, most of all on nitrides, SiC and diamond, and their differences were worse than predicting none (1.04 against 0.54 J/m²). The dipole is unchecked. Where two metals' barriers were calculated to differ by 0.65 eV or more, the measured difference was typically a third of that, so a ranking of metals is the calculation's, and may not hold in real contacts. The 25 electron barriers that were calculated at 0.6 eV or less, with 1.5 eV or more for holes, were 0.5 eV too low on average. About a fifth of the library was added after this comparison: most of its magnets, ordered alloys and semimetals, every crystal of over 24 atoms, and those with Pr, Nd or a noble gas. Eleven electron barriers with those metals, seven of them Cr's, were then 0.77 eV off, or 0.43 without Cr on BN, which was 2.2 eV too low. Three more were stopped unfinished.", "properties": {"electron barrier": {"bar": "missed, with an error in a change of substrate of 0.63 eV, against a bar of 0.40 and 1.31 for predicting no change", "least_change_taken_as_resolved": "0.65 eV"}, "hole barrier": {"bar": "missed, with an error in a change of substrate of 0.80 eV, against a bar of 0.40 and 1.71 for predicting no change", "least_change_taken_as_resolved": "0.8 eV"}}, "failed": {"a barrier's change between two metals on one substrate": "an error of 0.44 eV, against a bar of 0.40 and 0.38 for predicting no change", "work of separation": "an error in a change of 1.04 J/m², against a bar of 0.45 and 0.54 for predicting no change"}}, "known_limit": "Against measurements of liquid metals on crystals with a gap, this method's works of separation did worse than predicting no change. They are those of ideal, clean faces, and can be many times the measured ones, above all on diamond, SiC and nitrides.", "warnings": ["Under this face, AlGaAs₂'s ordered cell has planes with unlike shares of Ga and Al, where a random alloy's are alike. So its bare levels and the values belong to this ordering and ending, and needn't be the alloy's.", "AlGaAs₂ is a small ordered cell, which stands for a crystal whose mixed atoms are usually disordered. Its gap and band edges may differ from a random one's by a few tenths of an eV.", "Nothing tests how far the two crystals would react in time, or whether this interface could be grown. Other faces, endings or oxygen contents can give very different values."], "caution": "Some of these results are doubtful; see the notes after them.", "substrate": {"formula": "AlGaAs2", "space_group": "P-4m2", "lattice_lengths_A": [3.996, 3.996, 5.672], "face": "(100)", "cells_in_the_ending": 1, "outer_planes_before_relaxing": "GaAs, AlAs at 2.0 Å", "on_the_relaxed_bare_face": "each element's outermost atom lies at a depth of 0.0 Å for As, 0.7 Å for Ga and 2.1 Å for Al", "hse06_gap_eV": 1.75, "r2scan_rvv10_gap_without_spin_orbit_coupling_eV": 1.46, "spin_orbit_coupling_included": true, "bare_ionisation_energy_eV": 5.51, "bare_electron_affinity_eV": 3.76}, "film": {"formula": "La", "space_group": "P6_3/mmc", "lattice_lengths_A": [3.75, 3.75, 11.956], "face": "(0001)", "cells_in_the_ending": 1, "outer_planes_before_relaxing": "La, La at 3.0 Å", "note": "The lattice lengths are the unstrained crystal's, and the bare levels the strained film's.", "bare_work_function_eV": 3.42}, "fit": "13 cells of La(0001) on 7 of AlGaAs₂(100), with [5-4-10] along [02-1], in 158.7 Å² and 220 atoms; the film is strained by +1.7% and −1.5% in the plane and +0.0% along its normal", "values": {"electron_barrier_eV": 0.79, "hole_barrier_eV": 0.96, "work_of_separation_J_per_m2": 2.05, "shortest_distance_across_A": 2.94, "interface_dipole_eV": -1.13}, "standard_errors": {"work_of_separation_J_per_m2": 0.01, "electron_barrier_eV": 0.05, "hole_barrier_eV": 0.05, "interface_dipole_eV": 0.09, "shortest_distance_across_A": 0.02}, "definitions": {"electron_barrier_eV": "The substrate's conduction edge less the Fermi level.", "hole_barrier_eV": "The Fermi level less the substrate's valence edge.", "work_of_separation_J_per_m2": "The energy to part the interface into two relaxed slabs, with the film still strained.", "shortest_distance_across_A": "The shortest distance between an atom of the substrate and one of the film.", "interface_dipole_eV": "How far joining raises the film's levels against the substrate's, from where a common vacuum level puts them.", "standard_errors": "Rough allowances for tied endings, a field in a slab, charge in r²SCAN's bands or a semimetal's gap on the k-mesh. They aren't statistical, and leave out the method's own error."}, "search": ["the learned potential PET-MAD, with D3's dispersion, relaxed 32 placings of 2 pairs of endings, and has a work of separation of 2.10 J/m² for this one", "AlGaAs₂ ends, before relaxing and in one cell of its face, in GaAs, AlAs at 2.0 Å", "La ends, before relaxing and in one cell of its face, in La, La at 3.0 Å", "AlGaAs₂'s indices are on its ordered cell's axes, and its (100) is the (110) face of its parent zincblende"], "other_endings": ["in the same DFT with AlGaAs₂ ending in AlAs, GaAs at 2.0 Å, which ranks 0.03 J/m² behind: electron barrier 0.70 eV, hole barrier 1.05 eV, dipole −0.94 eV and work of separation 2.02 J/m², with a bare ionisation energy of 5.41 eV for AlGaAs₂ and La–As nearest across (its joined cell's furthest atom, of La, moved 1.29 Å; less sure, for a rearranged joined cell and a rearranged bare slab)", "another pair of endings ties with the first, in this ranking or in the potential's alone, so its values could have come first"], "bonding": "shortest distance across 2.94 Å (La–As, the film's atom first); contacts within 1.17 times their covalent radii and 0.7 Å of both atoms' shortest: La–As 13.9 per nm² at 2.94–3.51 Å, La–Ga 16.4 per nm² at 3.03–3.66 Å", "structure": {"cell_A": [[-7.992, 5.672, 0.0], [-11.988, -11.344, 0.0], [0.0, 0.0, 48.0]], "symbols": "Al As Ga As Al As Ga As Al As Ga As Al As Ga As Al As Ga As Al As Ga As Al As Ga As Al As Ga As Al As Ga As Al As Ga As Al As Ga As Al As Ga As Al As Ga As Al As Ga As Al As Ga As Al As Ga As Al As Ga As Al As Ga As Al As Ga As Al As Ga As Al As Ga As Al As Ga As Al As Ga As Al As Ga As Al As Ga As Al As Ga As Al As Ga As Al As Ga As Al As Ga As Al As Ga As Al As Ga As Al As Ga As Al As Ga As Al As Ga As Al As Ga As Al As Ga As Al As Ga As Al As Ga As Al As Ga As Al As Ga As Al As Ga As Al As Ga As La La La La La La La La La La La La La La La La La La La La La La La La La La La La La La La La La La La La La La La La La La La La La La La La La La La La", "substrate_atoms": 168, "positions_from_the_learned_potential_A": [[-13.99, -3.25, 8.09], [-15.99, -4.43, 7.43], [-15.98, -5.65, 9.58], [-13.99, -1.41, 9.67], [-13.99, -2.84, 11.67], [-15.99, -4.27, 11.64], [-15.98, -5.67, 13.66], [-13.99, -1.42, 13.66], [-13.99, -2.84, 15.65], [-15.98, -4.25, 15.65], [-15.98, -5.67, 17.65], [-13.99, -1.42, 17.65], [-13.99, -2.84, 19.65], [-15.98, -4.25, 19.65], [-15.98, -5.67, 21.65], [-13.99, -1.42, 21.65], [-13.99, -2.84, 23.64], [-15.98, -4.25, 23.64], [-15.97, -5.66, 25.66], [-14.03, -1.41, 25.62], [-14.02, -2.72, 27.66], [-15.99, -4.2, 27.69], [-16.05, -5.5, 29.81], [-14.04, -1.16, 29.58], [-10.0, -3.25, 8.09], [-12.0, -4.43, 7.43], [-11.99, -5.65, 9.58], [-9.99, -1.41, 9.67], [-9.99, -2.84, 11.67], [-11.99, -4.27, 11.64], [-11.99, -5.67, 13.66], [-9.99, -1.42, 13.66], [-9.99, -2.84, 15.65], [-11.99, -4.25, 15.65], [-11.99, -5.67, 17.65], [-9.99, -1.42, 17.65], [-9.99, -2.84, 19.65], [-11.99, -4.25, 19.65], [-11.99, -5.67, 21.65], [-9.99, -1.42, 21.65], [-9.99, -2.84, 23.64], [-11.99, -4.25, 23.64], [-12.02, -5.65, 25.66], [-9.99, -1.4, 25.59], [-10.02, -2.75, 27.59], [-12.02, -4.15, 27.65], [-12.03, -5.3, 29.83], [-10.03, -1.36, 29.61], [-10.0, 2.43, 8.09], [-12.0, 1.24, 7.43], [-11.99, 0.02, 9.58], [-2.0, -1.41, 9.67], [-9.99, 2.83, 11.67], [-11.99, 1.4, 11.64], [-11.99, 0.0, 13.66], [-2.0, -1.42, 13.66], [-9.99, 2.84, 15.65], [-11.99, 1.42, 15.65], [-11.99, 0.0, 17.65], [-2.0, -1.42, 17.65], [-9.99, 2.84, 19.65], [-11.99, 1.42, 19.65], [-11.99, 0.0, 21.65], [-2.0, -1.42, 21.65], [-9.99, 2.84, 23.64], [-11.99, 1.42, 23.64], [-12.01, -0.05, 25.55], [-1.95, -1.42, 25.67], [-9.92, 2.73, 27.57], [-11.99, 1.44, 27.45], [-11.98, 0.27, 29.54], [-9.93, 3.64, 29.82], [-6.0, -3.25, 8.09], [-8.0, -4.43, 7.43], [-7.99, -5.65, 9.58], [-6.0, -1.41, 9.67], [-6.0, -2.84, 11.67], [-7.99, -4.27, 11.64], [-7.99, -5.67, 13.66], [-5.99, -1.42, 13.66], [-5.99, -2.84, 15.65], [-7.99, -4.25, 15.65], [-7.99, -5.67, 17.65], [-5.99, -1.42, 17.65], [-5.99, -2.84, 19.65], [-7.99, -4.25, 19.65], [-7.99, -5.67, 21.65], [-5.99, -1.42, 21.65], [-5.99, -2.84, 23.64], [-7.99, -4.25, 23.64], [-8.05, -5.69, 25.6], [-5.96, -1.4, 25.62], [-6.03, -2.88, 27.53], [-8.06, -4.2, 27.53], [-8.11, -5.21, 29.74], [-6.08, -1.96, 29.78], [-6.0, 2.43, 8.09], [-8.0, 1.24, 7.43], [-7.99, 0.02, 9.58], [-17.98, -7.08, 9.67], [-6.0, 2.83, 11.67], [-7.99, 1.4, 11.64], [-7.99, -0.0, 13.66], [-5.99, 4.25, 13.66], [-5.99, 2.84, 15.65], [-7.99, 1.42, 15.65], [-7.99, -0.0, 17.65], [-5.99, 4.25, 17.65], [-5.99, 2.84, 19.65], [-7.99, 1.42, 19.65], [-7.99, -0.0, 21.65], [-5.99, 4.25, 21.65], [-5.99, 2.84, 23.64], [-7.99, 1.42, 23.64], [-7.97, -0.02, 25.6], [-17.94, -7.12, 25.68], [-5.95, 2.73, 27.63], [-7.93, 1.3, 27.65], [-7.84, 0.03, 29.8], [-5.99, 4.18, 29.61], [-13.99, -8.92, 8.09], [-4.0, 1.24, 7.43], [-4.0, 0.02, 9.58], [-13.99, -7.08, 9.67], [-13.99, -8.52, 11.67], [-4.0, 1.4, 11.64], [-4.0, -0.0, 13.66], [-13.99, -7.09, 13.66], [-13.99, -8.51, 15.65], [-4.0, 1.42, 15.65], [-4.0, -0.0, 17.65], [-13.99, -7.09, 17.65], [-13.99, -8.51, 19.65], [-4.0, 1.42, 19.65], [-4.0, -0.0, 21.65], [-13.99, -7.09, 21.65], [-13.99, -8.51, 23.64], [-4.0, 1.42, 23.64], [-3.95, 0.0, 25.66], [-14.0, -7.11, 25.67], [-14.0, -8.57, 27.65], [-3.97, 1.25, 27.84], [-3.98, -0.5, 29.93], [-13.96, -6.98, 29.54], [-10.0, -8.92, 8.09], [-12.0, -10.1, 7.43], [-11.99, -11.32, 9.58], [-9.99, -7.08, 9.67], [-9.99, -8.52, 11.67], [-11.99, -9.94, 11.64], [0.0, 0.0, 13.66], [-9.99, -7.09, 13.66], [-9.99, -8.51, 15.65], [-11.99, -9.92, 15.65], [0.0, 0.0, 17.65], [-9.99, -7.09, 17.65], [-9.99, -8.51, 19.65], [-11.99, -9.92, 19.65], [0.0, 0.0, 21.65], [-9.99, -7.09, 21.65], [-9.99, -8.51, 23.64], [-11.99, -9.92, 23.64], [-19.93, -5.67, 25.66], [-10.05, -7.1, 25.65], [-10.02, -8.49, 27.65], [-12.0, -9.99, 27.78], [-8.17, 5.49, 29.85], [-9.99, -6.89, 29.53], [-13.3, -9.65, 40.57], [-11.37, -10.54, 37.8], [-7.4, 4.48, 35.2], [-18.06, -5.58, 32.27], [-5.0, 1.26, 40.57], [-3.07, 0.37, 37.8], [-3.19, -2.04, 34.7], [-1.98, -0.35, 32.39], [-7.15, 4.31, 40.57], [-5.22, 3.42, 37.8], [-5.01, 1.4, 34.67], [-3.89, 2.47, 30.84], [-6.54, -2.24, 40.57], [-4.61, -3.12, 37.8], [-12.39, 0.08, 34.93], [-10.2, 0.99, 31.84], [-8.69, 0.82, 40.57], [-6.76, -0.07, 37.8], [-6.46, -2.29, 35.18], [-5.93, -0.4, 32.39], [-2.85, -1.8, 40.57], [-8.91, 2.98, 37.8], [-8.69, 0.81, 34.84], [-7.56, 2.67, 31.75], [-10.23, -2.67, 40.57], [-8.29, -3.56, 37.8], [-8.22, -5.64, 34.79], [-5.88, -4.58, 31.86], [-12.38, 0.38, 40.57], [-10.45, -0.51, 37.8], [-10.39, -2.52, 34.78], [-8.38, -2.55, 31.83], [-11.76, -6.16, 40.57], [-9.83, -7.05, 37.8], [-9.74, -9.04, 34.56], [-15.94, -2.71, 31.23], [-13.91, -3.11, 40.57], [-11.98, -4.0, 37.8], [-12.01, -6.02, 34.72], [-10.06, -5.61, 32.34], [-8.07, -5.73, 40.57], [-14.13, -0.94, 37.8], [-14.17, -2.89, 34.7], [-12.09, -2.46, 31.56], [-15.45, -6.6, 40.57], [-13.52, -7.49, 37.8], [-13.38, -9.41, 34.47], [-11.92, -8.66, 30.92], [-17.6, -3.54, 40.57], [-15.67, -4.43, 37.8], [-15.73, -6.58, 34.8], [-14.04, -5.63, 32.31]], "relaxed_positions_A": [[-13.99, -3.25, 8.09], [-15.99, -4.43, 7.43], [-15.98, -5.65, 9.58], [-13.99, -1.41, 9.67], [-13.99, -2.84, 11.67], [-15.99, -4.27, 11.64], [-15.98, -5.67, 13.66], [-13.99, -1.42, 13.66], [-13.99, -2.84, 15.65], [-15.98, -4.25, 15.65], [-15.98, -5.67, 17.65], [-13.99, -1.42, 17.65], [-13.99, -2.84, 19.65], [-15.98, -4.25, 19.65], [-15.98, -5.67, 21.65], [-13.99, -1.42, 21.65], [-13.99, -2.84, 23.64], [-15.98, -4.25, 23.64], [-15.98, -5.66, 25.66], [-14.02, -1.4, 25.62], [-14.02, -2.74, 27.65], [-15.98, -4.21, 27.65], [-15.94, -5.36, 29.83], [-14.08, -1.27, 29.63], [-10.0, -3.25, 8.09], [-12.0, -4.43, 7.43], [-11.99, -5.65, 9.58], [-9.99, -1.41, 9.67], [-9.99, -2.84, 11.67], [-11.99, -4.27, 11.64], [-11.99, -5.67, 13.66], [-9.99, -1.42, 13.66], [-9.99, -2.84, 15.65], [-11.99, -4.25, 15.65], [-11.99, -5.67, 17.65], [-9.99, -1.42, 17.65], [-9.99, -2.84, 19.65], [-11.99, -4.25, 19.65], [-11.99, -5.67, 21.65], [-9.99, -1.42, 21.65], [-9.99, -2.84, 23.64], [-11.99, -4.25, 23.64], [-12.02, -5.65, 25.67], [-9.98, -1.4, 25.61], [-10.03, -2.76, 27.62], [-12.02, -4.17, 27.64], [-11.96, -5.27, 29.83], [-10.1, -1.3, 29.61], [-10.0, 2.43, 8.09], [-12.0, 1.24, 7.43], [-11.99, 0.02, 9.58], [-2.0, -1.41, 9.67], [-9.99, 2.83, 11.67], [-11.99, 1.4, 11.64], [-11.99, 0.0, 13.66], [-2.0, -1.42, 13.66], [-9.99, 2.84, 15.65], [-11.99, 1.42, 15.65], [-11.99, 0.0, 17.65], [-2.0, -1.42, 17.65], [-9.99, 2.84, 19.65], [-11.99, 1.42, 19.65], [-11.99, 0.0, 21.65], [-2.0, -1.42, 21.65], [-9.99, 2.84, 23.64], [-11.99, 1.42, 23.64], [-12.01, -0.04, 25.57], [-1.96, -1.42, 25.66], [-9.94, 2.72, 27.59], [-12.01, 1.44, 27.46], [-12.08, 0.23, 29.54], [-9.96, 3.75, 29.77], [-6.0, -3.25, 8.09], [-8.0, -4.43, 7.43], [-7.99, -5.65, 9.58], [-6.0, -1.41, 9.67], [-6.0, -2.84, 11.67], [-7.99, -4.27, 11.64], [-7.99, -5.67, 13.66], [-5.99, -1.42, 13.66], [-5.99, -2.84, 15.65], [-7.99, -4.25, 15.65], [-7.99, -5.67, 17.65], [-5.99, -1.42, 17.65], [-5.99, -2.84, 19.65], [-7.99, -4.25, 19.65], [-7.99, -5.67, 21.65], [-5.99, -1.42, 21.65], [-5.99, -2.84, 23.64], [-7.99, -4.25, 23.64], [-8.05, -5.68, 25.63], [-5.98, -1.4, 25.63], [-6.04, -2.87, 27.56], [-8.07, -4.22, 27.59], [-8.12, -5.31, 29.79], [-6.01, -1.86, 29.77], [-6.0, 2.43, 8.09], [-8.0, 1.24, 7.43], [-7.99, 0.02, 9.58], [-17.98, -7.08, 9.67], [-6.0, 2.83, 11.67], [-7.99, 1.4, 11.64], [-7.99, 0.0, 13.66], [-5.99, 4.25, 13.66], [-5.99, 2.84, 15.65], [-7.99, 1.42, 15.65], [-7.99, 0.0, 17.65], [-5.99, 4.25, 17.65], [-5.99, 2.84, 19.65], [-7.99, 1.42, 19.65], [-7.99, 0.0, 21.65], [-5.99, 4.25, 21.65], [-5.99, 2.84, 23.64], [-7.99, 1.42, 23.64], [-7.97, -0.01, 25.62], [-17.95, -7.12, 25.67], [-5.94, 2.76, 27.66], [-7.92, 1.33, 27.67], [-7.85, 0.03, 29.8], [-5.9, 4.29, 29.58], [-13.99, -8.92, 8.09], [-4.0, 1.24, 7.43], [-4.0, 0.02, 9.58], [-13.99, -7.08, 9.67], [-13.99, -8.52, 11.67], [-4.0, 1.4, 11.64], [-4.0, 0.0, 13.66], [-13.99, -7.09, 13.66], [-13.99, -8.51, 15.65], [-4.0, 1.42, 15.65], [-4.0, 0.0, 17.65], [-13.99, -7.09, 17.65], [-13.99, -8.51, 19.65], [-4.0, 1.42, 19.65], [-4.0, 0.0, 21.65], [-13.99, -7.09, 21.65], [-13.99, -8.51, 23.64], [-4.0, 1.42, 23.64], [-3.96, -0.0, 25.67], [-14.0, -7.11, 25.67], [-13.98, -8.54, 27.68], [-3.95, 1.29, 27.8], [-3.95, -0.3, 29.82], [-13.92, -6.98, 29.6], [-10.0, -8.92, 8.09], [-12.0, -10.1, 7.43], [-11.99, -11.32, 9.58], [-9.99, -7.08, 9.67], [-9.99, -8.52, 11.67], [-11.99, -9.94, 11.64], [0.0, 0.0, 13.66], [-9.99, -7.09, 13.66], [-9.99, -8.51, 15.65], [-11.99, -9.92, 15.65], [0.0, 0.0, 17.65], [-9.99, -7.09, 17.65], [-9.99, -8.51, 19.65], [-11.99, -9.92, 19.65], [0.0, 0.0, 21.65], [-9.99, -7.09, 21.65], [-9.99, -8.51, 23.64], [-11.99, -9.92, 23.64], [-19.94, -5.67, 25.67], [-10.04, -7.11, 25.66], [-10.01, -8.49, 27.69], [-11.99, -9.98, 27.75], [-8.13, 5.6, 29.81], [-10.01, -6.99, 29.65], [-13.21, -9.97, 40.78], [-11.28, -10.86, 38.02], [-7.44, 4.18, 35.0], [-17.99, -5.61, 32.28], [-4.91, 0.93, 40.78], [-2.98, 0.04, 38.02], [-3.12, -2.14, 34.9], [-1.97, -0.45, 32.35], [-7.06, 3.99, 40.78], [-5.13, 3.1, 38.02], [-5.13, 1.35, 34.86], [-3.87, 2.57, 31.06], [-6.45, -2.56, 40.78], [-4.52, -3.45, 38.02], [-12.3, 0.02, 34.77], [-10.25, 1.1, 31.8], [-8.6, 0.5, 40.78], [-6.67, -0.39, 38.02], [-6.57, -2.55, 35.16], [-5.81, -0.4, 32.34], [-2.76, -2.12, 40.78], [-8.82, 2.66, 38.02], [-8.77, 0.53, 35.01], [-7.52, 2.64, 31.54], [-10.14, -2.99, 40.78], [-8.2, -3.88, 38.02], [-7.98, -5.81, 34.91], [-5.84, -4.48, 31.88], [-12.29, 0.06, 40.78], [-10.36, -0.83, 38.02], [-10.36, -2.86, 34.92], [-8.45, -2.6, 31.67], [-11.67, -6.48, 40.78], [-9.74, -7.37, 38.02], [-9.83, -9.21, 34.83], [-15.92, -2.59, 31.61], [-13.82, -3.43, 40.78], [-11.89, -4.32, 38.02], [-11.99, -6.34, 35.24], [-10.1, -5.51, 32.4], [-7.98, -6.05, 40.78], [-14.04, -1.26, 38.02], [-14.16, -3.13, 34.89], [-12.13, -2.34, 31.79], [-15.36, -6.92, 40.78], [-13.43, -7.81, 38.02], [-13.59, -9.53, 34.72], [-11.94, -8.64, 31.28], [-17.51, -3.87, 40.78], [-15.58, -4.76, 38.02], [-15.71, -6.85, 34.83], [-13.93, -5.62, 32.33]], "largest_force_eV_per_A": 0.071}, "notes_on_the_results": {"warnings": ["The joined cell has rearranged, moving an atom of La in La by 2.5 Å, and another search could end elsewhere.", "Alone, the slab of La has rearranged, moving an atom of La by 1.9 Å. Its bare levels are that slab's, and the work is measured against it.", "In the joined cell, through much of the slab of La, some distances between neighbours have changed by about 0.4 Å beyond any strain, so it may no longer have the structure that is named."]}, "run_times": ["structure search with the learned potential PET-MAD and D3 (220 atoms): 643 s on 16 vCPUs (AMD EPYC).", "r²SCAN+rVV10 potentials and edges of a bulk crystal in our DFT code (4 atoms): 7 s on 16 vCPUs (Intel Xeon).", "HSE06 band edges of a bulk crystal in our DFT code (4 atoms): 9 s on 16 vCPUs (AMD EPYC).", "r²SCAN+rVV10 relaxation of a slab in our DFT code, 5 runs (168 to 220 atoms): 314 to 3,845 s each on 16 vCPUs (AMD EPYC, Intel Xeon).", "r²SCAN+rVV10 single point of a slab in our DFT code, 2 runs (220 atoms): 278 to 365 s each on 60 vCPUs (Intel Xeon).", "r²SCAN+rVV10 single point of a slab in our DFT code, 2 runs (168 atoms): 238 to 240 s each on 16 vCPUs (AMD EPYC).", "r²SCAN+rVV10 relaxation of a slab in our DFT code (52 atoms): 788 s on 16 vCPUs (AMD EPYC).", "r²SCAN+rVV10 single point of a slab in our DFT code (52 atoms): 160 s on 16 vCPUs (AMD EPYC)."]}